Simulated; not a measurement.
{"title": "Electromigration barriers: the Al antisite with a vacancy in NiAl", "crystal": {"formula": "NiAl", "structure": "CsCl type", "space group": "Pm-3m (221)", "r²SCAN conventional cell's edges in Å, and its angles": [2.864, 2.864, 2.864, 90.0, 90.0, 90.0]}, "method": "Plane-wave PAW DFT in our DFT code, in a periodic cell of 108 sites, at the perfect crystal's lattice at 0 K, with no spin–orbit coupling or zero-point energy. The learned potential PET-MAD proposed the starting structures, and gives none of the values. Structures and vibrations are r²SCAN's, without spin, with 0.25 eV of Gaussian smearing and k-points about 0.26 Å⁻¹ apart. Energies are single points on an interpolated mesh that is three times as fine, extrapolated from 0.15 eV of smearing to none, each with a search for lower electronic and magnetic states at 0.37 Å⁻¹. PBEsol and RPBE take those structures, scaled to their own volumes of the crystal. The smooth cutoff's middle is 480 eV in r²SCAN and 360 eV in the others. Each energy is corrected to zero pressure, by r²SCAN's stress and bulk modulus. The vibrations of form 2 and the saddle of hop 7 were run separately, in 11 minutes on an H100, and aren't among its listed runs.", "lab_check": "This method missed its lab check. The main method differed from the measured values of 12 energies of vacancies' formation and migration by 12% on average; 5 elements' activation energies of self-diffusion by 3% on average; 5 elements' diffusion coefficients at high temperatures by a factor of 6.9 on average (all too low); 7 tracers' activation energies in compounds by 27% on average (5 too high); and 4 tracers' diffusion coefficients in compounds by a factor of 110 on average (all too low). Those are in Al, Co, Cu, Mo, MoSi2, Ni2Si, Ni3Al, NiAl, TiAl and W, and we found no firm value for Ru, Rh or Ir. Only the compounds' tracers were outside our limits. Compounds were taken as exactly stoichiometric, though a slight excess of one element can move their energies by more than these misses.", "our_tests": "In r²SCAN, in five or six crystals of high symmetry, cells of over twice the size moved 24 single defects' formation energies by 2% on average (0.13 eV at most), and 10 vacancies' barriers by 2% (0.08 eV). One of those cells' 9 searches for an interstitial missed its lowest form, by 0.2 eV. Denser k-points moved such energies by under 1% on average, and prefactors by up to threefold. A second search, on another potential, repeated 20 of 20 defects' barriers, and VASP's single points differed on 13 by under 1% on average (0.04 eV at most). A search can still miss a lower form or route. ", "about": "As this defect travels it carries 1 Al atom with it and 2 Ni atoms the other way. A migration barrier is the highest saddle of the lowest route found on which the defect advances without end, over the lowest form that has the same atoms, which needn't lie on that route. How much it carries depends on its number too, so the activation energy adds its formation energy, with atoms taken from or given to the bulk. That is an effective energy at 300 °C, with the chemical potentials that the bulk's single defects set at the exact composition. Rates are from classical harmonic transition-state theory, with the forms in equilibrium with each other, and are poor for barriers under about 0.15 eV. All methods use r²SCAN's vibrations of all the free atoms, in which any mode under 1.0 THz counts as that, but for a saddle's unstable one. Diffusion is that of a walk on the listed hops. A hop with no prefactor of its own takes that of r²SCAN's limiting one, and a form with no vibrations of its own takes the entropy of r²SCAN's lowest. The walk's count of parallel paths can be threefold off. The temperatures stand for a working chip, an accelerated test and the hottest step in making its wiring, at zero pressure. The current's force isn't calculated here. Lengths are in Å, volumes in Å³, charges in e and moments in μB. Bader charges are rough, and are left out where the program found their basins unstable.", "search": {"about": "The potential tried hops of near atoms of either element into an empty site, and of two in a chain where one alone fell back. The defect had to stay within about 5 Å across, with at most three further misplaced atoms or empty sites. It sought no saddle over 7 eV. r²SCAN screened the likely hops by single points, and refined the lowest routes by climbing-image elastic bands.", "on the potential": {"forms": 62, "elastic bands": 161}, "in r²SCAN": {"single points": 22, "relaxations": 7, "elastic bands": 7}}, "effective formation energy of its lowest form, eV": {"r²SCAN": 2.8, "PBEsol": 2.72, "RPBE": 2.53, "spread": "0.27 eV, or 10% of their mean size"}, "binding energy of form 1 against its parts far apart (Ni vacancy and Al on Ni's site), in eV, positive if bound": {"r²SCAN": 0.06, "PBEsol": 0.07, "RPBE": 0.07}, "supercell": [[8.5913, 8.5913, 0.0], [8.5913, 0.0, 8.5913], [8.5913, 0.0, -8.5913]], "perfect crystal, in r²SCAN": {"Al": {"mean Bader charge": 1.94, "mean Bader volume": 5.5}, "Ni": {"mean Bader charge": -1.94, "mean Bader volume": 18.0}}, "forms, with energies over each method's lowest": [{"form": 1, "energy, eV": {"r²SCAN": 0.0, "PBEsol": 0.0, "RPBE": 0.0}, "in r²SCAN": {"parts": [{"part": "Ni vacancy", "neighbours": {"Al": "1 at 2.24, 1 at 2.40, 3 at 2.42, 3 at 2.46", "Ni": "6 at 2.90"}, "neighbours in the perfect cell": {"Al": "8 at 2.48", "Ni": "6 at 2.86"}, "neighbours' mean Bader charges": {"Al": 1.83, "Ni": -2.23}}, {"part": "Al on Ni's site", "neighbours": {"Al": "3 at 2.58, 3 at 2.61, 1 at 2.63, 1 at 2.66", "Ni": "3 at 2.75, 3 at 2.85"}, "Bader charge": 0.07, "Bader volume": 13.3}], "the parts' distances from each other, from an antisite's lattice site": [4.96], "structure": {"elements, in order": "Al55Ni52", "positions": [[10.0866, 1.4952, -7.0793], [4.2926, 1.4477, -1.4477], [4.3061, 1.4223, 1.4301], [12.8855, 1.4355, -4.2942], [12.8957, 4.3045, -7.1607], [7.1652, 1.4233, -4.2945], [7.1644, 1.4252, -1.4253], [7.16, 1.4359, 1.4313], [7.1612, 1.4223, 4.2852], [15.6707, 1.4952, -1.4953], [7.1652, 4.2945, -1.4233], [7.1646, 4.2887, 1.4266], [15.7519, 4.3045, -4.3044], [15.7018, 7.1105, -7.1105], [10.025, 1.4338, -4.2861], [10.0251, 1.4339, -1.434], [10.0164, 1.4252, 1.4269], [10.039, 1.4478, 4.2986], [10.1636, 1.5724, 7.0189], [10.0267, 4.2943, -4.2942], [10.025, 4.2862, -1.4338], [10.0145, 4.2945, 1.426], [10.0553, 4.2569, 4.3343], [18.6303, 4.2927, -1.4477], [10.0864, 7.0794, -1.4953], [10.0876, 7.0998, 1.4916], [18.6059, 7.1652, -4.2946], [12.8775, 1.4338, -1.4338], [12.8857, 1.4233, 1.426], [12.8481, 1.464, 4.3344], [12.8886, 4.2974, -4.2973], [12.8855, 4.2942, -1.4355], [12.8908, 4.2996, 1.4322], [12.8433, 4.252, 4.3392], [12.8481, 4.2569, 7.1273], [12.8957, 7.1606, -4.3044], [12.8974, 7.1613, -1.4223], [12.8854, 7.1619, 1.4294], [12.8908, 7.159, 4.2917], [21.477, 7.1653, -1.4233], [15.691, 1.4964, 1.4916], [15.7525, 4.3061, -1.4223], [15.7531, 4.2941, 1.4295], [15.7502, 4.2995, 4.2917], [15.7559, 7.1646, -4.2887], [15.7513, 7.16, -1.4359], [15.7481, 7.1569, 1.4344], [15.753, 7.1618, 4.2971], [15.6909, 7.0998, 7.0948], [18.6049, 4.3061, 1.43], [18.6077, 7.1644, -1.4252], [18.6184, 7.16, 1.4313], [18.6049, 7.1612, 4.2852], [21.4712, 7.1646, 1.4266], [0.0389, 0.039, -0.0388], [2.7862, 0.0224, -0.0227], [2.8742, -0.0041, 2.8738], [2.8724, 2.8724, 0.0355], [5.717, 0.0069, -5.7171], [5.7109, 0.0152, -2.8687], [5.7288, -0.0005, 0.0006], [5.723, -0.001, 2.8682], [5.7175, -0.0041, 5.7171], [5.7682, 2.8623, -2.8623], [5.711, 2.8687, -0.0152], [5.731, 2.8658, 2.8603], [5.717, 5.717, -0.007], [8.5954, 0.0045, -5.7825], [8.59, -0.0013, -2.8615], [8.592, 0.0007, -0.0008], [8.5906, -0.0007, 2.8627], [8.6139, 0.0226, 5.8048], [8.5872, 2.8742, -5.7175], [8.5751, 2.8665, -2.8664], [8.59, 2.8613, 0.0012], [8.6063, 2.8688, 2.8802], [8.5559, 2.8725, 5.7188], [8.587, 5.7176, -2.8741], [8.5956, 5.7826, -0.0043], [8.5983, 5.717, 2.8743], [11.4577, -0.0162, -2.8665], [11.4526, -0.0012, 0.0013], [11.46, 0.0151, 2.8803], [11.4835, 2.8923, -5.728], [11.4563, 2.8651, -2.865], [11.4577, 2.8665, 0.0161], [11.4535, 2.8623, 2.8231], [11.4637, -0.0354, 5.7189], [11.4571, 5.731, -5.731], [11.4836, 5.7281, -2.8922], [11.4654, 5.7176, 0.0041], [11.4708, 5.6869, 2.9044], [11.4535, 5.7683, 5.7291], [14.3737, 0.0043, -0.0043], [14.3194, 2.8923, -2.8923], [14.3089, 2.8741, 0.0042], [14.2781, 2.8796, 2.9044], [14.3051, 5.7138, -5.7139], [14.3222, 5.731, -2.8658], [14.3143, 5.7231, 0.001], [14.3085, 5.7173, 2.8739], [14.2782, 5.6869, 5.7117], [17.205, 2.7862, -0.0227], [17.1976, 5.7111, -2.8688], [17.1819, 5.7287, 0.0006], [17.1816, 5.723, 2.8682], [20.0512, 5.7111, -0.0152]]}}}, {"form": 2, "energy, eV": {"r²SCAN": 0.02, "PBEsol": 0.03, "RPBE": 0.03}, "in r²SCAN": {"parts": ["Ni vacancy", "Al on Ni's site"], "the parts' distances from each other, from an antisite's lattice site": [4.05], "its vibrations' entropy over form 1's, with thermal expansion, in k": -0.1, "its share of these defects at 300 °C": 0.46}}, {"form": 3, "energy, eV": {"r²SCAN": 0.25, "PBEsol": 0.25, "RPBE": 0.22}, "in r²SCAN": {"parts": ["Ni vacancy", "Al on Ni's site"], "the parts' distances from each other, from an antisite's lattice site": [2.86]}}, {"form": 4, "energy, eV": {"r²SCAN": 1.74, "PBEsol": 1.68, "RPBE": 1.57}, "in r²SCAN": {"parts": ["Ni vacancy", "Al on Ni's site", "Al on Ni's site", "Ni on Al's site"], "the parts' distances from each other, from an antisite's lattice site": [4.05, 4.05, 2.48, 4.05, 2.48, 2.48]}}, {"form": 5, "energy, eV": {"r²SCAN": 1.76, "PBEsol": 1.71, "RPBE": 1.58}, "in r²SCAN": {"parts": ["Ni vacancy", "Al on Ni's site", "Al on Ni's site", "Ni on Al's site"], "the parts' distances from each other, from an antisite's lattice site": [4.05, 4.96, 2.48, 2.86, 2.48, 2.48]}}, {"form": 6, "energy, eV": {"r²SCAN": 1.85, "PBEsol": 1.8, "RPBE": 1.65}, "in r²SCAN": {"parts": ["Ni vacancy", "Al on Ni's site", "Al on Ni's site", "Ni on Al's site"], "the parts' distances from each other, from an antisite's lattice site": [4.05, 2.86, 2.48, 4.96, 2.48, 2.48]}}, {"form": 7, "energy, eV": {"r²SCAN": 2.15, "PBEsol": 2.11, "RPBE": 1.86}, "in r²SCAN": {"parts": ["Al vacancy", "Al on Ni's site", "Al on Ni's site"], "the parts' distances from each other, from an antisite's lattice site": [2.48, 2.48, 2.86]}}], "hops, with energies likewise": [{"hop": 1, "from form": 1, "to form": 1, "moves": ["Al goes 2.17 Å along about ⟨11-1⟩, from Ni's site to Al's site", "Al goes 2.17 Å along about ⟨11-1⟩, from Al's site to Ni's site"], "saddle, eV": {"r²SCAN": 1.04, "PBEsol": 0.88, "RPBE": 0.8}}, {"hop": 2, "from form": 4, "to form": 2, "moves": ["Ni goes 2.24 Å along about ⟨-111⟩, from Al's site to Ni's site", "Al goes 2.14 Å along about ⟨111⟩, from Ni's site to Al's site"], "saddle, eV": {"r²SCAN": 1.86, "PBEsol": 1.75, "RPBE": 1.62}, "note": "To within 0.15 Å, its saddle is also that of this hop in another orientation, and they share its rate in the diffusion."}, {"hop": 3, "from form": 3, "to form": 7, "moves": ["Al goes 2.09 Å along about ⟨-111⟩, from Al's site to Ni's site"], "saddle, eV": {"r²SCAN": 2.15, "PBEsol": 2.1, "RPBE": 1.85}}, {"hop": 4, "from form": 6, "to form": 1, "moves": ["Ni goes 2.2 Å along about ⟨11-1⟩, from Al's site to Ni's site", "Al goes 2.02 Å along about ⟨111⟩, from Ni's site to Al's site"], "saddle, eV": {"r²SCAN": 2.16, "PBEsol": 2.05, "RPBE": 1.85}}, {"hop": 5, "from form": 4, "to form": 4, "moves": ["Al goes 2.15 Å, from Ni's site to Al's site", "Al goes 2.15 Å, from Al's site to Ni's site"], "saddle, eV": {"r²SCAN": 2.42, "PBEsol": 2.28, "RPBE": 2.09}, "r²SCAN Vineyard prefactor from form 1, THz": 8.8}, {"hop": 6, "from form": 5, "to form": 6, "moves": ["Al goes 2.17 Å, from Al's site to Ni's site", "Al goes 2.16 Å along about ⟨-111⟩, from Ni's site to Al's site"], "saddle, eV": {"r²SCAN": 2.47, "PBEsol": 2.33, "RPBE": 2.12}}, {"hop": 7, "from form": 5, "to form": 3, "moves": ["Ni goes 2.39 Å along about ⟨-111⟩, from Al's site to Ni's site", "Al goes 2.35 Å along about ⟨11-1⟩, from Ni's site to Al's site"], "saddle, eV": {"r²SCAN": 2.54, "PBEsol": 2.39, "RPBE": 2.17}, "r²SCAN Vineyard prefactor from form 1, THz": 6.0}], "directions": {"in any direction": {"the hops in one period of r²SCAN's route, each in some orientation and sense": [5, 2, 2, 5, 2, 2], "limiting hop": {"r²SCAN": 5, "PBEsol": 5, "RPBE": 5}, "migration barrier, eV": {"r²SCAN": 2.42, "PBEsol": 2.28, "RPBE": 2.09, "spread": "0.33 eV, or 15% of their mean size"}, "activation energy, with its formation, eV": {"r²SCAN": 5.22, "PBEsol": 5.0, "RPBE": 4.61, "spread": "0.60 eV, or 12% of their mean size"}, "r²SCAN migration volume": 3.1, "rates": {"r²SCAN unstable mode, i THz": 2.3, "r²SCAN Vineyard prefactor from form 1, in the fixed cell, THz": 8.8, "prefactor with thermal expansion, as used, THz": 39.0, "log10 of the passages over one such saddle each way, per second, over the number of defects in the lowest form": {"100 °C": {"r²SCAN": -19.1, "PBEsol": -17.2, "RPBE": -14.6, "spread": 4.5}, "300 °C": {"r²SCAN": -7.7, "PBEsol": -6.5, "RPBE": -4.8, "spread": 2.9}, "400 °C": {"r²SCAN": -4.5, "PBEsol": -3.5, "RPBE": -2.0, "spread": 2.5}}}, "log10 of the defect's own diffusion coefficient at 300 °C, in cm²/s": {"r²SCAN": -23.3, "PBEsol": -22.1, "RPBE": -20.3}, "limiting saddle, in r²SCAN": {"moving atoms": [{"element": "Al", "off the straight line": 0.05, "neighbours": {"Ni": "1 at 2.36, 1 at 2.47, 2 at 2.49", "Al": "2 at 2.53, 1 at 2.61, 1 at 2.76, 1 at 2.78, 1 at 2.87"}, "Bader charge": 1.31, "Bader volume": 9.0}, {"element": "Al", "off the straight line": 0.05, "neighbours": {"Ni": "1 at 2.36, 1 at 2.47, 2 at 2.49", "Al": "2 at 2.53, 1 at 2.61, 1 at 2.76, 1 at 2.78, 1 at 2.87"}, "Bader charge": 1.31, "Bader volume": 9.0}], "structure": {"elements, in order": "Al55Ni52", "positions": [[10.1343, 1.5256, -7.1409], [3.3084, 0.5065, -2.3512], [4.3771, 1.3747, 1.5698], [12.8991, 1.4217, -4.2767], [12.8581, 4.2731, -7.1877], [7.1583, 1.4368, -4.2866], [7.1384, 1.4323, -1.4324], [7.1519, 1.418, 1.426], [7.1668, 1.4393, 4.2842], [15.7442, 1.5194, -1.5194], [7.1583, 4.2867, -1.4367], [7.166, 4.2951, 1.4207], [15.7607, 4.3063, -4.3063], [15.7264, 7.1281, -7.128], [10.0198, 1.4228, -4.2773], [10.0145, 1.4336, -1.4337], [10.0168, 1.4394, 1.4224], [10.03, 1.4188, 4.3897], [11.8992, 2.3511, 8.0848], [10.0177, 4.2928, -4.2927], [10.0198, 4.2774, -1.4227], [10.019, 4.2863, 1.4245], [10.0231, 4.2965, 4.2948], [18.6215, 4.202, -1.4189], [10.1346, 7.1409, -1.5259], [10.0844, 7.0959, 1.4955], [18.6104, 7.1667, -4.2863], [12.8914, 1.4334, -1.4335], [12.8903, 1.4373, 1.4101], [12.9551, 1.4844, 4.162], [12.9012, 4.3003, -4.3004], [12.899, 4.2768, -1.4216], [12.8762, 4.2874, 1.4305], [12.8994, 4.3007, 4.2903], [12.955, 4.4292, 7.107], [12.858, 7.1878, -4.2731], [12.9684, 7.0215, -1.3747], [12.9159, 7.1491, 1.4423], [12.8762, 7.1608, 4.3037], [21.4815, 7.1812, -1.4373], [15.6902, 1.4751, 1.5011], [15.758, 4.3074, -1.4392], [15.7799, 4.3115, 1.4453], [15.7585, 4.2771, 4.3141], [15.7572, 7.1705, -4.2952], [15.7431, 7.1653, -1.4181], [15.7528, 7.1799, 1.4114], [15.7798, 7.1457, 4.2798], [15.6899, 7.0899, 7.1161], [18.6504, 4.2878, 1.4113], [18.6083, 7.169, -1.4395], [18.6086, 7.1654, 1.426], [18.6504, 7.18, 4.3035], [21.4801, 7.1748, 1.4167], [0.0756, 0.0631, -0.0635], [2.895, -0.0371, 0.0372], [2.8525, -0.0036, 2.8677], [1.3475, 1.4527, -1.4534], [5.7274, -0.0308, -5.7287], [5.6944, 0.0022, -2.8668], [5.6433, 0.0735, -0.0735], [5.7688, -0.0447, 2.9104], [5.7448, 0.0034, 5.7282], [5.6652, 2.8105, -2.8103], [5.6943, 2.8666, -0.0023], [5.735, 2.8939, 2.8653], [5.7273, 5.7288, 0.0311], [8.6116, 0.02, -5.7992], [8.5683, -0.0059, -2.8617], [8.5797, -0.0006, 0.0004], [8.6233, 0.0121, 2.8833], [8.5202, -0.0739, 5.7409], [8.6204, 2.8613, -5.7355], [8.5784, 2.8696, -2.8693], [8.5684, 2.8616, 0.0058], [8.5923, 2.8614, 2.8649], [8.576, 2.9099, 5.6818], [8.6203, 5.7353, -2.8612], [8.6117, 5.7995, -0.0201], [8.5941, 5.7291, 2.8621], [11.4645, 0.0046, -2.8607], [11.457, 0.0006, -0.0006], [11.446, 0.012, 2.8292], [11.4738, 2.8847, -5.6646], [11.4692, 2.8718, -2.8717], [11.4644, 2.8604, -0.0045], [11.4257, 2.8573, 2.876], [11.549, 2.8897, 5.7015], [11.4649, 5.7302, -5.7303], [11.4739, 5.6646, -2.8848], [11.4436, 5.7237, 0.0037], [11.4744, 5.7017, 2.8894], [11.426, 5.7152, 5.7338], [14.4013, 0.027, -0.0272], [14.3119, 2.8886, -2.8885], [14.3361, 2.8631, -0.0035], [14.3395, 2.9287, 2.8543], [14.3056, 5.7246, -5.7247], [14.326, 5.7259, -2.894], [14.36, 5.6811, 0.045], [14.3335, 5.7242, 2.8668], [14.3391, 5.7368, 5.6624], [17.1119, 2.8505, 0.0733], [17.1837, 5.7264, -2.8614], [17.2148, 5.7083, -0.0122], [17.2036, 5.7251, 2.8662], [20.0373, 5.7624, -0.0118]]}}}}, "for reference, copper's vacancy, calculated alike": {"migration barrier, eV": {"r²SCAN": 0.81, "PBEsol": 0.82, "RPBE": 0.69}, "activation energy, with its formation, eV": {"r²SCAN": 1.96, "PBEsol": 2.07, "RPBE": 1.68}}, "run_times": ["r²SCAN relaxation of the crystal, and its stresses in each functional, in our DFT code (2 atoms): 17 s on 16 vCPUs (AMD EPYC).", "r²SCAN relaxation in our DFT code, 5 runs (107 to 108 atoms): 10 to 49 s each on 16 vCPUs (AMD EPYC).", "r²SCAN single point, with a search for lower electronic states, in our DFT code, 15 runs (107 to 108 atoms): 18 to 26 s each on one H200.", "PBEsol single point, with a search for lower electronic states, in our DFT code, 15 runs (107 to 108 atoms): 13 to 22 s each on one H200.", "RPBE single point, with a search for lower electronic states, in our DFT code, 15 runs (107 to 108 atoms): 12 to 23 s each on one H200.", "r²SCAN vibrations in our DFT code, 4 runs (107 to 108 atoms): 14 to 279 s each on one H200.", "search for forms and paths on a learned potential (107 atoms): 932 s on 16 vCPUs (Intel Xeon).", "r²SCAN single points on proposed structures in our DFT code, 4 runs (107 atoms): 88 to 133 s each on 16 vCPUs (AMD EPYC).", "r²SCAN climbing-image elastic band in our DFT code, 7 runs (107 atoms): 18 to 26 s each on one H200.", "r²SCAN relaxation in our DFT code, 3 runs (107 atoms): 9 to 10 s each on one H200."]}